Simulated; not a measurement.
{"series": "The ideal strength of fcc crystals in shear on (1 1 0) along [1 -1 0]", "what_changes": "the crystal", "about": "These values are gathered from the members' own records, and the series may have further members that aren't given here. A pair of members is compared in the methods that have both. The methods disagree on it if two put it in opposite orders, each by more than any stated margin, and it's otherwise too close to tell if one is within that margin. Signs are counted likewise. A percentage is null where the mean size is within the margin. Agreement between methods doesn't show that they're right.", "quantities": [{"quantity": "the peak stress, in GPa", "methods_and_checks": ["The ideal strength is the first peak of the true stress against the engineering strain, along a path that keeps the cell's periodicity and the symmetry that the load leaves. It is an upper bound for a crystal with no defects, and real ones usually fail far below it. Each functional followed its own path in VASP 6.6.1 (a patched build). On the cases calculated so far, the main method missed its check against published measurements, most of them taken from abstracts or at second hand: a crystal's lowest limit in shear differed from the stress at an indenter's first pop-in by 38% (1.9 GPa) at the median of 22 crystals, and was the higher in 12, and the order was right in 83% of the pairs whose measurements differ by over 30%."], "members": [{"member": "fcc Al", "note": "In r²SCAN the path becomes unstable at about 19.6% strain and 6.04 GPa, which is 99% of its highest stress, by a soft phonon at q = (0.5, -0.5, 0.5). Beyond that the crystal would leave this path. It may fail there, or turn into a less symmetric form that carries more, which wasn't followed.", "r2SCAN": 6.1, "PBEsol": 5.3, "RPBE": 5.0}, {"member": "fcc Ni", "PBEsol": 7.57, "r2SCAN": 9.03, "RPBE": 6.29}, {"member": "fcc Cu", "r2SCAN": 2.49, "PBEsol": 2.65, "RPBE": 2.1}, {"member": "fcc Ru", "note": "In r²SCAN the path becomes unstable at about 11.1% strain and 15.3 GPa, which is 53% of its highest stress, by a soft phonon at q = (0, 0, 1). Beyond that the crystal would leave this path. It may fail there, or turn into a less symmetric form that carries more, which wasn't followed.", "r2SCAN": 28.9, "PBEsol": 29.9, "RPBE": 26.0}, {"member": "fcc Rh", "note": "In r²SCAN the path becomes unstable at about 17.1% strain and 17.6 GPa, which is 91% of its highest stress, by a soft phonon at q = (0, 0, 1). Beyond that the crystal would leave this path. It may fail there, or turn into a less symmetric form that carries more, which wasn't followed. At the highest stress, r²SCAN has a state with moments of up to 0.54 μB that is 7.0 meV an atom lower. On the same structure its stress is about 16.1 GPa, against 19.3 without spin.", "r2SCAN": 19.3, "PBEsol": 20.7, "RPBE": 16.9}, {"member": "fcc Ag", "note": "The peak in r²SCAN and RPBE is under 1.5 GPa. The k-mesh can move a metal's stress by a few tenths of a GPa, so it is rough, and may be a ripple that hides a later peak.", "r2SCAN": 1.37, "PBEsol": 1.66, "RPBE": 1.13}, {"member": "fcc Ir", "note": "In r²SCAN the path becomes unstable at about 13.4% strain and 23.6 GPa, which is 71% of its highest stress, by a soft phonon at q = (0, 0, 1). Beyond that the crystal would leave this path. It may fail there, or turn into a less symmetric form that carries more, which wasn't followed.", "r2SCAN": 33.2, "PBEsol": 33.1, "RPBE": 28.8}, {"member": "fcc Pt", "note": "In r²SCAN the path becomes unstable at about 5.1% strain and 1.89 GPa, which is 47% of its highest stress, by a long elastic wave that runs along about (0, -1, 0) in x, y and z and moves the atoms along (0.7, 0, 0.7). Beyond that the crystal would leave this path. It may fail there, or turn into a less symmetric form that carries more, which wasn't followed. r²SCAN gives the unstrained Pt moments of up to 0.41 μB, which lower it by 3 meV an atom. It isn't a ferromagnet, so that was taken as the functional's error, and its own atoms were given no moments. Pt's strength depends on the smearing. In a test of one shear in PBEsol, raising that from 0.2 to 0.35 eV raised the peak by 14%.", "r2SCAN": 4.04, "PBEsol": 4.8, "RPBE": 3.69}, {"member": "fcc Au", "note": "The peak in r²SCAN, PBEsol and RPBE is under 1.5 GPa. The k-mesh can move a metal's stress by a few tenths of a GPa, so it is rough, and may be a ripple that hides a later peak.", "r2SCAN": 0.77, "PBEsol": 0.94, "RPBE": 0.73}], "agreement": {"margin": 0.2, "all methods": {"on_each_member's_sign": {"agree": 9, "disagree": 0}, "on_each_pair's_order": {"agree": 36, "disagree": 0}}, "PBEsol against r2SCAN": {"on_each_member's_sign": {"agree": 9, "disagree": 0}, "on_each_pair's_order": {"agree": 36, "disagree": 0}, "mean_difference": 0.158, "mean_absolute_difference_as_percent_of_the_mean_size": 5.8, "mean_absolute_difference_in_changes_between_members_as_percent_of_their_mean_size": 7.4}, "RPBE against r2SCAN": {"on_each_member's_sign": {"agree": 9, "disagree": 0}, "on_each_pair's_order": {"agree": 36, "disagree": 0}, "mean_difference": -1.62, "mean_absolute_difference_as_percent_of_the_mean_size": 13.8, "mean_absolute_difference_in_changes_between_members_as_percent_of_their_mean_size": 12.8}}}, {"quantity": "the strain at the peak, in per cent", "methods_and_checks": ["The ideal strength is the first peak of the true stress against the engineering strain, along a path that keeps the cell's periodicity and the symmetry that the load leaves. It is an upper bound for a crystal with no defects, and real ones usually fail far below it. Each functional followed its own path in VASP 6.6.1 (a patched build). On the cases calculated so far, the main method missed its check against published measurements, most of them taken from abstracts or at second hand: a crystal's lowest limit in shear differed from the stress at an indenter's first pop-in by 38% (1.9 GPa) at the median of 22 crystals, and was the higher in 12, and the order was right in 83% of the pairs whose measurements differ by over 30%."], "members": [{"member": "fcc Al", "note": "In r²SCAN the path becomes unstable at about 19.6% strain and 6.04 GPa, which is 99% of its highest stress, by a soft phonon at q = (0.5, -0.5, 0.5). Beyond that the crystal would leave this path. It may fail there, or turn into a less symmetric form that carries more, which wasn't followed.", "r2SCAN": 20.0, "PBEsol": 21.0, "RPBE": 21.0}, {"member": "fcc Ni", "PBEsol": 17.5, "r2SCAN": 19.0, "RPBE": 17.5}, {"member": "fcc Cu", "r2SCAN": 14.0, "PBEsol": 14.0, "RPBE": 14.0}, {"member": "fcc Ru", "note": "In r²SCAN the path becomes unstable at about 11.1% strain and 15.3 GPa, which is 53% of its highest stress, by a soft phonon at q = (0, 0, 1). Beyond that the crystal would leave this path. It may fail there, or turn into a less symmetric form that carries more, which wasn't followed.", "r2SCAN": 26.4, "PBEsol": 26.3, "RPBE": 26.3}, {"member": "fcc Rh", "note": "In r²SCAN the path becomes unstable at about 17.1% strain and 17.6 GPa, which is 91% of its highest stress, by a soft phonon at q = (0, 0, 1). Beyond that the crystal would leave this path. It may fail there, or turn into a less symmetric form that carries more, which wasn't followed. At the highest stress, r²SCAN has a state with moments of up to 0.54 μB that is 7.0 meV an atom lower. On the same structure its stress is about 16.1 GPa, against 19.3 without spin.", "r2SCAN": 22.5, "PBEsol": 22.9, "RPBE": 22.5}, {"member": "fcc Ag", "note": "The peak in r²SCAN and RPBE is under 1.5 GPa. The k-mesh can move a metal's stress by a few tenths of a GPa, so it is rough, and may be a ripple that hides a later peak.", "r2SCAN": 14.0, "PBEsol": 14.0, "RPBE": 14.0}, {"member": "fcc Ir", "note": "In r²SCAN the path becomes unstable at about 13.4% strain and 23.6 GPa, which is 71% of its highest stress, by a soft phonon at q = (0, 0, 1). Beyond that the crystal would leave this path. It may fail there, or turn into a less symmetric form that carries more, which wasn't followed.", "r2SCAN": 28.0, "PBEsol": 26.3, "RPBE": 24.5}, {"member": "fcc Pt", "note": "In r²SCAN the path becomes unstable at about 5.1% strain and 1.89 GPa, which is 47% of its highest stress, by a long elastic wave that runs along about (0, -1, 0) in x, y and z and moves the atoms along (0.7, 0, 0.7). Beyond that the crystal would leave this path. It may fail there, or turn into a less symmetric form that carries more, which wasn't followed. r²SCAN gives the unstrained Pt moments of up to 0.41 μB, which lower it by 3 meV an atom. It isn't a ferromagnet, so that was taken as the functional's error, and its own atoms were given no moments. Pt's strength depends on the smearing. In a test of one shear in PBEsol, raising that from 0.2 to 0.35 eV raised the peak by 14%.", "r2SCAN": 21.0, "PBEsol": 21.0, "RPBE": 21.0}, {"member": "fcc Au", "note": "The peak in r²SCAN, PBEsol and RPBE is under 1.5 GPa. The k-mesh can move a metal's stress by a few tenths of a GPa, so it is rough, and may be a ripple that hides a later peak.", "r2SCAN": 14.0, "PBEsol": 14.0, "RPBE": 14.0}], "agreement": {"margin": 2.0, "all methods": {"on_each_member's_sign": {"agree": 9, "disagree": 0}, "on_each_pair's_order": {"agree": 26, "disagree": 0, "too_close_to_tell": 10}}, "PBEsol against r2SCAN": {"on_each_member's_sign": {"agree": 9, "disagree": 0}, "on_each_pair's_order": {"agree": 27, "disagree": 0, "too_close_to_tell": 9}, "mean_difference": -0.211, "mean_absolute_difference_as_percent_of_the_mean_size": 2.6, "mean_absolute_difference_in_changes_between_members_as_percent_of_their_mean_size": 14.9}, "RPBE against r2SCAN": {"on_each_member's_sign": {"agree": 9, "disagree": 0}, "on_each_pair's_order": {"agree": 26, "disagree": 0, "too_close_to_tell": 10}, "mean_difference": -0.456, "mean_absolute_difference_as_percent_of_the_mean_size": 3.4, "mean_absolute_difference_in_changes_between_members_as_percent_of_their_mean_size": 20.2}}}]}